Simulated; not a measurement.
{"material": "amorphous Si₄₉Ta₃₃Mg₁₃Ti₅ oxide", "family": "silicate, aluminate and oxynitride glasses", "design": {"Al": 0, "Mg": 13, "Sr": 0, "La": 0, "Y": 0, "Sc": 0, "Ta": 33, "Ti": 5, "nitrogen": 0}, "nominal_atomic_percent": {"Si": 16.14, "Ta": 10.87, "Mg": 4.28, "Ti": 1.65, "O": 67.05}, "method": "One small cell of this glass, which a learned potential quenched from the melt. r²SCAN in the DFT code relaxed the atoms without spin, in a cell whose volume the potential had set, and HSE06 was run on the result. A gap lies between a cell's highest filled and lowest empty levels at Γ, so tail and defect states count. The formation energy is from the elements' crystals and O₂ and N₂ molecules, with no correction. The quench is many orders of magnitude faster than any real melt's, and the glass has no hydrogen or pores, so a deposited film may be denser or lighter. This composition may crystallise or unmix when it is really melted.", "check_against_measurements": "None of these values has been checked against measurements.", "atoms_in_the_cell": {"Mg": 3, "O": 56, "Si": 13, "Ta": 10, "Ti": 1}, "shows_crystalline_order": false, "formation_energy_ev_per_atom": -2.95, "r2scan_gap_ev": 3.581, "hse06_gap_ev": 4.783, "relaxation": {"converged": true, "steps": 7, "energy_change_ev": -0.205, "largest_force_left_ev_per_angstrom": 0.049}, "structure_from_the_learned_potential": {"cubic_cell_side_angstrom": 10.729, "positions_angstrom": {"Mg": [[0.796, 0.376, 7.974], [6.813, 9.1, 0.912], [0.503, 3.616, 7.81]], "O": [[7.709, 4.724, 1.58], [4.867, 9.242, 8.862], [9.486, 2.866, 2.247], [0.656, 9.621, 1.501], [8.88, 8.367, 5.546], [1.399, 7.501, 6.232], [3.342, 5.823, 5.455], [2.045, 4.842, 1.291], [7.103, 9.568, 7.213], [10.612, 8.839, 9.863], [4.451, 2.02, 2.5], [6.484, 3.074, 7.358], [10.6, 2.192, 4.514], [3.517, 2.068, 8.536], [1.231, 1.96, 6.929], [1.098, 7.151, 0.739], [3.645, 3.073, 0.113], [8.243, 3.483, 4.574], [4.964, 5.469, 7.45], [1.236, 3.004, 9.574], [9.333, 3.62, 8.082], [1.11, 4.378, 6.059], [2.545, 9.045, 10.321], [9.635, 0.174, 3.065], [5.988, 0.832, 8.516], [2.85, 4.646, 8.71], [2.327, 9.584, 7.805], [7.929, 6.558, 3.898], [8.819, 9.31, 1.125], [2.378, 3.72, 3.759], [7.833, 5.582, 6.683], [9.368, 10.675, 8.187], [5.849, 10.643, 1.364], [4.789, 4.697, 1.873], [9.976, 8.236, 3.226], [8.521, 0.731, 5.436], [4.054, 3.297, 6.18], [9.113, 1.165, 0.313], [7.135, 4.957, 9.767], [10.255, 5.47, 2.074], [0.278, 9.91, 6.362], [2.835, 9.399, 5.253], [9.89, 3.873, 0.065], [1.521, 2.224, 1.52], [2.605, 1.107, 4.57], [6.372, 7.239, 1.102], [1.631, 6.509, 3.269], [6.941, 1.417, 3.246], [10.246, 6.181, 4.911], [5.733, 4.925, 4.95], [4.738, 5.838, 10.091], [7.4, 9.675, 9.764], [4.554, 0.486, 6.211], [0.42, 0.64, 9.891], [4.807, 10.522, 3.753], [3.237, 7.247, 8.47]], "Si": [[4.507, 4.862, 5.976], [9.252, 4.315, 1.506], [3.971, 5.839, 8.703], [3.304, 8.796, 8.906], [3.712, 10.719, 4.89], [2.842, 3.204, 9.491], [1.069, 5.979, 1.83], [5.528, 0.788, 2.636], [9.269, 7.336, 4.356], [9.945, 9.539, 2.302], [1.088, 8.664, 0.231], [1.675, 9.071, 6.339], [6.305, 9.981, 8.574]], "Ta": [[8.84, 10.0, 6.466], [9.326, 10.287, 10.096], [4.936, 1.92, 7.336], [6.098, 5.506, 0.727], [1.515, 2.566, 5.131], [8.747, 1.787, 3.742], [3.264, 3.442, 1.996], [1.458, 6.003, 5.09], [0.119, 2.19, 0.32], [7.679, 4.351, 8.085]], "Ti": [[7.523, 5.093, 4.916]]}}, "structure_relaxed_by_dft": {"cubic_cell_side_angstrom": 10.729, "positions_angstrom": {"Mg": [[0.807, 0.42, 7.991], [6.841, 9.082, 0.9], [0.449, 3.596, 7.779]], "O": [[7.741, 4.751, 1.561], [4.892, 9.209, 8.865], [9.492, 2.847, 2.194], [0.651, 9.647, 1.486], [8.897, 8.419, 5.536], [1.373, 7.521, 6.269], [3.323, 5.817, 5.504], [2.087, 4.858, 1.324], [7.101, 9.624, 7.195], [10.674, 8.84, 9.851], [4.472, 2.003, 2.469], [6.455, 3.036, 7.363], [10.616, 2.187, 4.455], [3.476, 2.061, 8.569], [1.215, 1.987, 6.913], [1.124, 7.168, 0.77], [3.635, 3.108, 0.117], [8.225, 3.509, 4.501], [4.994, 5.457, 7.468], [1.201, 3.005, 9.562], [9.285, 3.557, 8.079], [1.067, 4.38, 6.025], [2.59, 9.036, 10.34], [9.576, 0.156, 3.043], [5.944, 0.821, 8.547], [2.859, 4.643, 8.705], [2.347, 9.573, 7.816], [7.902, 6.597, 3.921], [8.838, 9.275, 1.087], [2.425, 3.722, 3.758], [7.829, 5.543, 6.663], [9.35, 10.702, 8.191], [5.821, 10.578, 1.373], [4.836, 4.702, 1.902], [9.967, 8.231, 3.213], [8.512, 0.771, 5.459], [4.043, 3.304, 6.216], [9.122, 1.102, 0.354], [7.143, 4.933, 9.734], [10.285, 5.457, 2.087], [0.292, 9.95, 6.378], [2.816, 9.409, 5.247], [9.904, 3.901, 0.045], [1.495, 2.226, 1.494], [2.588, 1.119, 4.554], [6.402, 7.209, 1.082], [1.624, 6.509, 3.309], [6.966, 1.374, 3.2], [10.234, 6.208, 4.935], [5.716, 4.901, 4.943], [4.754, 5.827, 10.1], [7.413, 9.661, 9.753], [4.484, 0.491, 6.242], [0.409, 0.635, 9.889], [4.82, 10.527, 3.783], [3.245, 7.231, 8.473]], "Si": [[4.505, 4.862, 6.0], [9.282, 4.326, 1.485], [3.993, 5.819, 8.713], [3.323, 8.779, 8.913], [3.691, 0.004, 4.885], [2.802, 3.222, 9.515], [1.091, 5.977, 1.853], [5.524, 0.752, 2.619], [9.262, 7.35, 4.365], [9.938, 9.533, 2.273], [1.121, 8.677, 0.242], [1.674, 9.092, 6.352], [6.315, 9.988, 8.585]], "Ta": [[8.843, 10.034, 6.469], [9.365, 10.277, 10.1], [4.884, 1.911, 7.372], [6.132, 5.49, 0.703], [1.511, 2.576, 5.108], [8.742, 1.808, 3.718], [3.325, 3.481, 2.012], [1.452, 6.018, 5.115], [0.096, 2.201, 0.342], [7.65, 4.304, 8.062]], "Ti": [[7.494, 5.109, 4.904]]}}, "run_times": ["a learned potential's quench at 7 K/ps in LAMMPS, 4 melts to a run, 4 runs (399 to 401 atoms): 4,352 to 4,411 s each on 4 vCPUs (AMD EPYC).", "a learned potential's quench of 6 small cells in LAMMPS (79 atoms): 252 s on 4 vCPUs (AMD EPYC).", "r²SCAN relaxation, 6 runs (78 to 83 atoms): 34 to 137 s each on 16 vCPUs (AMD EPYC, Intel Xeon).", "r²SCAN single point, 6 runs (78 to 83 atoms): 6 to 26 s each on 16 vCPUs (AMD EPYC, Intel Xeon).", "HSE06 single point, 6 runs (78 to 83 atoms): 13 to 62 s each on 16 vCPUs (AMD EPYC, Intel Xeon)."]}